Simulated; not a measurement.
{"subject": "Diffusion of Zn along the coincidence interface of Cu(001) with TiN(001)", "series": ["Solutes and the host's own atoms diffusing along the coincidence interface of Cu(001) with TiN(001), in which the moving element changes", "Diffusion of Zn along interfaces of Cu (fcc), in which the liner or cap changes"], "method": "Plane-wave PAW r²SCAN, at a cutoff of 510 eV, with no spin–orbit coupling, zero-point energy, tunnelling or entropy. The periodic cell has 177 sites and one defect, 9.1 Å from its images. Its size is fixed, as are the atoms at its second interface, 15.0 Å away through the Cu and 8.7 Å on the other side. The perfect crystal's cell has 108 sites, and meshes that are about as dense. A learned potential proposed the defect's forms and the hops between them, some of several atoms at once, from 4.5 Å into the Cu, where heights are negative, to 1.0 Å beyond the interface. The guest wasn't tried on the sites of the TiN or inside that, where it may lie lower. An optimiser of ours then relaxed on r²SCAN's forces the forms that might be lowest, and the forms and saddles of the lowest routes, aiming at 0.03 eV/Å, on 5 k-points and with a Gaussian smearing of 0.25 eV. Those runs had no spin. It passed by those of the host's hops that the potential, corrected by the case's DFT results, put about 0.3 eV or more under their route's top. For some lesser hop it found only a path that stays under the route's top, and no saddle. Hops in which atoms pass from site to site in a ring round the cell were left out. Each relaxed hop was traced from end to end, in steps that move no atom by more than about 1 Å, so a short one may have no points but its ends and its top. No frequencies were calculated. Each energy is a single point on 30 k-points, with a search for lower electronic states, extrapolated from a smearing of 0.15 eV. There the program solves a few k-points and interpolates to the rest, and the search's trials take a coarser mesh. The other methods are such single points on r²SCAN's deciding structures, on 30 k-points, scaled to their own volume of Cu: PBEsol (480 eV, lengths × 0.9964) and RPBE (480 eV, lengths × 1.0269). Lengths, charges and moments are r²SCAN's. A route is a chain of hops that carries Zn on without end, at least partly along the named direction, and its migration barrier is its highest point over that defect's lowest form. A guest and its vacancy or extra atom travel together, within about half the cell's width, so routes on which they part are left out. Each activation energy counts from the lowest state in its own cell, so where the interface binds the mover it can have a higher one than the crystal and still carry more. An activation energy adds the cost of forming that defect from the lowest state of Zn in the same cell, with the host's atoms taken from or given to the perfect crystal.", "known_errors": "In random cases without a gap, a second search, twice as hard and on another potential, changed the easiest direction's value by 0.03 eV on average (2% of the mean value), and by over 0.1 eV in 4 of 32, and the other direction's by 0.02 eV on average (1% of the mean value), and by over 0.1 eV in 3 of 32. In tests, mostly of metals' grain boundaries, a new search in a cell of about twice the area changed the easiest direction's value by 0.15 eV on average (8% of the mean value), and by over 0.1 eV in 7 of 12, and the other direction's by 0.13 eV on average (6% of the mean value), and by over 0.1 eV in 3 of 11. One ordered boundary or interface at 0 K isn't a real one, which is more disordered and has many routes.", "lab_check": "This sort missed its lab check, of activation energies along wires' interfaces. Differences between liners or caps were off by 0.39 eV, or 128% of their measured size. Real liners and caps are often amorphous, and ours are crystals.", "clean_interface": {"method": "r²SCAN", "surface_cells_of_wire_and_partner": [13, 9], "angle_between_their_shortest_lattice_vectors_deg": 33.7, "wire_strain_percent": 0, "partner_principal_strains_percent": [1.5, 1.5], "wire_thickness_A": 15.0, "partner_thickness_A": 8.6, "wire_atoms_in_a_full_layer": 13, "wire_atoms_added_at_the_interface": 1, "wires_outer_layers": [{"atoms": 14, "spacing_from_the_partners_first_layer_A": 2.32}], "pairs_across_the_interface": {"Cu-N": {"shortest_A": 1.99, "within_2.44_A": {"pairs_per_nm2": 7.2, "mean_A": 2.01}}, "Cu-Ti": {"shortest_A": 2.67, "within_3.5_A": {"pairs_per_nm2": 45.7, "mean_A": 2.96}}}, "work_of_separation_J_m2": 1.44, "parted_face": "The faces keep the interface's own arrangement or number of atoms, so they aren't both perfect.", "work_of_adhesion_against_a_perfect_face_J_m2": 1.32, "work_of_parting_one_layer_within_the_wire_J_m2": 2.85, "found_by": "learned potentials' searches over translations and the number of the wire's atoms, with the lowest forms relaxed in r²SCAN. The orientation and termination were chosen, and the interface was kept sharp."}, "in_the_perfect_crystal": [{"defect": "Zn on a site", "searched": {"PET-MAD": {"starts": 5, "forms": 1}, "r²SCAN": {"forms": 1}}, "forms": [{"form": "A", "Zn": {"neighbours_A": {"Cu": [2.54, 2.54, 2.54, 2.54, 2.54, 2.54, 2.54, 2.54, 2.54, 2.55, 2.55, 2.55]}, "next_atom_beyond_those_A": 3.58, "Voronoi_volume_A3": 11.6, "from_the_nearest_Cu_site_A": 0.0, "Bader_charge_e": 0.24}, "over_the_lowest_form_eV": {"r²SCAN": 0.0}}], "lowest_form_over_the_lowest_state_of_Zn_here_eV": {"r²SCAN": 0.0, "PBEsol": 0.0, "RPBE": 0.0}}, {"defect": "Zn in place of Cu, with one Cu vacancy", "searched": {"PET-MAD": {"starts": 20, "forms": 8, "paths": 21}, "r²SCAN": {"forms": 8, "paths": 2, "further_tops_looked_at": 9}}, "forms": [{"form": "A", "Zn": {"neighbours_A": {"Cu": [2.5, 2.51, 2.51, 2.51, 2.53, 2.53, 2.56, 2.56, 2.57, 2.57, 2.6]}, "next_atom_beyond_those_A": 3.5, "Voronoi_volume_A3": 12.6, "from_the_nearest_Cu_site_A": 0.07, "Bader_charge_e": 0.24}, "emptiest_Cu_site_before_it_was_emptied": {"neighbours_A": {"Cu": [2.53, 2.53, 2.53, 2.53, 2.53, 2.53, 2.53, 2.53, 2.53, 2.53, 2.53, 2.53]}, "next_atom_beyond_those_A": 3.58, "Voronoi_volume_A3": 11.4}, "nearest_atom_to_that_site_now_A": 2.46, "Zn_to_that_A": 2.46, "over_the_lowest_form_eV": {"r²SCAN": 0.0}}, {"form": "B", "Zn": {"neighbours_A": {"Cu": [2.54, 2.54, 2.54, 2.54, 2.54, 2.54, 2.55, 2.55, 2.55, 2.55, 2.55, 2.55]}, "next_atom_beyond_those_A": 3.58, "Voronoi_volume_A3": 11.7, "from_the_nearest_Cu_site_A": 0.0, "Bader_charge_e": 0.24}, "emptiest_Cu_site_before_it_was_emptied": {"neighbours_A": {"Cu": [2.53, 2.53, 2.53, 2.53, 2.53, 2.53, 2.53, 2.53, 2.53, 2.53, 2.53, 2.53]}, "next_atom_beyond_those_A": 3.58, "Voronoi_volume_A3": 11.4}, "nearest_atom_to_that_site_now_A": 2.49, "Zn_to_that_A": 7.58, "over_the_lowest_form_eV": {"r²SCAN": 0.06}}, {"form": "C", "Zn": {"neighbours_A": {"Cu": [2.53, 2.54, 2.54, 2.54, 2.54, 2.54, 2.55, 2.55, 2.55, 2.55, 2.55, 2.55]}, "next_atom_beyond_those_A": 3.57, "Voronoi_volume_A3": 11.7, "from_the_nearest_Cu_site_A": 0.01, "Bader_charge_e": 0.24}, "emptiest_Cu_site_before_it_was_emptied": {"neighbours_A": {"Cu": [2.53, 2.53, 2.53, 2.53, 2.53, 2.53, 2.53, 2.53, 2.53, 2.53, 2.53, 2.53]}, "next_atom_beyond_those_A": 3.58, "Voronoi_volume_A3": 11.4}, "nearest_atom_to_that_site_now_A": 2.49, "Zn_to_that_A": 4.37, "over_the_lowest_form_eV": {"r²SCAN": 0.07}}], "lowest_form_over_the_lowest_state_of_Zn_here_eV": {"r²SCAN": 1.09, "PBEsol": 1.19, "RPBE": 0.95}, "main_hops": [{"hop": 1, "between_forms": ["A", "A"], "atoms_that_move_A": [["Zn", 2.39]], "Zn_at_the_top": {"neighbours_A": {"Cu": [2.34, 2.35, 2.35, 2.35, 2.73, 2.73, 2.74, 2.74]}, "next_atom_beyond_those_A": 3.32, "Voronoi_volume_A3": 14.5, "Bader_charge_e": 0.32}, "top_over_its_two_ends_eV": {"r²SCAN": [0.59, 0.59]}, "top_over_the_lowest_form_eV": {"r²SCAN": 0.59}}, {"hop": 2, "between_forms": ["A", "C"], "atoms_that_move_A": [["Cu", 2.46]], "Cu_at_the_top": {"neighbours_A": {"Cu": [2.33, 2.34, 2.34, 2.34, 2.72, 2.72, 2.72, 2.72]}, "next_atom_beyond_those_A": 3.27, "Voronoi_volume_A3": 14.4, "Bader_charge_e": 0.08}, "top_over_its_two_ends_eV": {"r²SCAN": [0.81, 0.74]}, "top_over_the_lowest_form_eV": {"r²SCAN": 0.81}}], "lowest_route_in_any_direction": {"hops_in_a_repeat": 7, "repeat_A": 2.53, "highest_hop": 2, "migration_barrier_eV": {"r²SCAN": 0.81, "PBEsol": 0.83, "RPBE": 0.7}}}, {"defect": "Zn as an interstitial, or on a site beside an interstitial Cu atom", "not_calculated": "The learned potential put this defect's forms, and any routes that it found, over 1 eV above another's."}], "at_the_interface": [{"defect": "Zn on a site", "searched": {"PET-MAD": {"starts": 30, "forms": 14}, "r²SCAN": {"forms": 5}}, "forms": [{"form": "A", "Zn": {"height_A": -2.59, "neighbours_A": {"Cu": [2.47, 2.49, 2.53, 2.61, 2.63, 2.68, 2.72, 2.73, 2.75, 2.79, 2.79, 3.04, 3.09, 3.14]}, "next_atom_beyond_those_A": 3.46, "Voronoi_volume_A3": 13.6, "from_the_nearest_Cu_site_A": 0.05, "Bader_charge_e": 0.32}, "over_the_lowest_form_eV": {"r²SCAN": 0.0}}, {"form": "B", "Zn": {"height_A": -3.11, "neighbours_A": {"Cu": [2.43, 2.47, 2.48, 2.5, 2.51, 2.52, 2.53, 2.54, 2.55, 2.59, 2.72]}, "next_atom_beyond_those_A": 3.33, "Voronoi_volume_A3": 11.8, "from_the_nearest_Cu_site_A": 0.02, "Bader_charge_e": 0.22}, "over_the_lowest_form_eV": {"r²SCAN": 0.05}}, {"form": "C", "Zn": {"height_A": -2.99, "neighbours_A": {"Cu": [2.5, 2.51, 2.52, 2.56, 2.57, 2.58, 2.58, 2.59, 2.6, 2.64, 2.67, 2.68]}, "next_atom_beyond_those_A": 3.46, "Voronoi_volume_A3": 12.3, "from_the_nearest_Cu_site_A": 0.01, "Bader_charge_e": 0.27}, "over_the_lowest_form_eV": {"r²SCAN": 0.07}}], "lowest_form_over_the_lowest_state_of_Zn_here_eV": {"r²SCAN": 0.0, "PBEsol": 0.0, "RPBE": 0.0}}, {"defect": "Zn in place of Cu, with one Cu vacancy", "searched": {"PET-MAD": {"starts": 292, "forms": 236, "paths": 473}, "r²SCAN": {"forms": 45, "paths": 30, "further_tops_looked_at": 2}}, "forms": [{"form": "A", "Zn": {"height_A": -2.8, "neighbours_A": {"Cu": [2.5, 2.51, 2.52, 2.54, 2.55, 2.63, 2.65, 2.67, 2.67, 2.76, 2.81]}, "next_atom_beyond_those_A": 3.2, "Voronoi_volume_A3": 13.2, "from_the_nearest_Cu_site_A": 0.31, "Bader_charge_e": 0.3}, "emptiest_Cu_site_before_it_was_emptied": {"height_A": -1.44, "neighbours_A": {"Cu": [2.35, 2.36, 2.41, 2.51, 2.51, 2.59, 2.61, 2.69, 2.81], "Ti": [2.67]}, "next_atom_beyond_those_A": 3.06, "Voronoi_volume_A3": 12.7}, "nearest_atom_to_that_site_now_A": 1.53, "Zn_to_that_A": 4.7, "host_atoms_well_off_their_sites": 3, "over_the_lowest_form_eV": {"r²SCAN": 0.0}}, {"form": "B", "Zn": {"height_A": -2.68, "neighbours_A": {"Cu": [2.53, 2.53, 2.55, 2.58, 2.58, 2.63, 2.64, 2.7, 2.72, 2.75, 2.83, 2.85]}, "next_atom_beyond_those_A": 3.41, "Voronoi_volume_A3": 13.4, "from_the_nearest_Cu_site_A": 0.08, "Bader_charge_e": 0.3}, "emptiest_Cu_site_before_it_was_emptied": {"height_A": -1.44, "neighbours_A": {"Cu": [2.35, 2.36, 2.41, 2.51, 2.51, 2.59, 2.61, 2.69, 2.81], "Ti": [2.67]}, "next_atom_beyond_those_A": 3.06, "Voronoi_volume_A3": 12.7}, "nearest_atom_to_that_site_now_A": 1.62, "Zn_to_that_A": 2.59, "host_atoms_well_off_their_sites": 1, "over_the_lowest_form_eV": {"r²SCAN": 0.03}}, {"form": "C", "Zn": {"height_A": -2.89, "neighbours_A": {"Cu": [2.44, 2.46, 2.48, 2.56, 2.56, 2.58, 2.61, 2.66, 2.71, 2.75, 2.77]}, "next_atom_beyond_those_A": 3.35, "Voronoi_volume_A3": 13.2, "from_the_nearest_Cu_site_A": 0.38, "Bader_charge_e": 0.28}, "emptiest_Cu_site_before_it_was_emptied": {"height_A": -1.44, "neighbours_A": {"Cu": [2.35, 2.36, 2.41, 2.51, 2.51, 2.59, 2.61, 2.69, 2.81], "Ti": [2.67]}, "next_atom_beyond_those_A": 3.06, "Voronoi_volume_A3": 12.7}, "nearest_atom_to_that_site_now_A": 1.54, "Zn_to_that_A": 4.32, "host_atoms_well_off_their_sites": 3, "over_the_lowest_form_eV": {"r²SCAN": 0.04}}, {"form": "D", "Zn": {"height_A": -1.4, "neighbours_A": {"Cu": [2.45, 2.46, 2.48, 2.51, 2.51, 2.53, 2.59, 2.6, 2.96], "Ti": [2.79], "N": [2.82]}, "next_atom_beyond_those_A": 3.1, "Voronoi_volume_A3": 13.0, "from_the_nearest_Cu_site_A": 0.1, "Bader_charge_e": 0.14}, "emptiest_Cu_site_before_it_was_emptied": {"height_A": -1.56, "neighbours_A": {"Cu": [2.34, 2.36, 2.4, 2.42, 2.43, 2.45, 2.57, 2.57, 2.81], "Ti": [2.69]}, "next_atom_beyond_those_A": 3.22, "Voronoi_volume_A3": 11.8}, "nearest_atom_to_that_site_now_A": 2.01, "Zn_to_that_A": 3.97, "over_the_lowest_form_eV": {"r²SCAN": 0.15}}, {"form": "E", "Zn": {"height_A": -2.9, "neighbours_A": {"Cu": [2.46, 2.49, 2.49, 2.51, 2.56, 2.57, 2.62, 2.65, 2.67, 2.69, 2.76]}, "next_atom_beyond_those_A": 3.37, "Voronoi_volume_A3": 13.0, "from_the_nearest_Cu_site_A": 0.13, "Bader_charge_e": 0.27}, "emptiest_Cu_site_before_it_was_emptied": {"height_A": -1.39, "neighbours_A": {"Cu": [2.44, 2.44, 2.45, 2.47, 2.48, 2.48, 2.56, 2.61, 2.87], "Ti": [2.76], "N": [2.86]}, "next_atom_beyond_those_A": 3.27, "Voronoi_volume_A3": 12.6}, "nearest_atom_to_that_site_now_A": 1.32, "Zn_to_that_A": 2.38, "host_atoms_well_off_their_sites": 1, "over_the_lowest_form_eV": {"r²SCAN": 0.22}}], "lowest_form_over_the_lowest_state_of_Zn_here_eV": {"r²SCAN": 0.27, "PBEsol": 0.24, "RPBE": 0.3}, "main_hops": [{"hop": 1, "between_forms": ["one that isn't listed", "one that isn't listed"], "atoms_that_move_A": [["Cu", 2.02], ["Zn", 1.97], ["Cu", 1.23]], "Zn_at_the_top": {"height_A": -1.38, "neighbours_A": {"Cu": [2.33, 2.4, 2.49, 2.5, 2.51, 2.57, 2.81, 2.82], "Ti": [2.68]}, "next_atom_beyond_those_A": 2.96, "Voronoi_volume_A3": 13.3, "Bader_charge_e": 0.08}, "top_over_the_lowest_form_eV": {"r²SCAN": 0.64}}, {"hop": 2, "between_forms": ["one that isn't listed", "one that isn't listed"], "atoms_that_move_A": [["Cu", 1.67]], "Cu_at_the_top": {"height_A": -2.42, "neighbours_A": {"Cu": [2.33, 2.45, 2.46, 2.49, 2.68, 2.85, 2.97], "Zn": [2.49]}, "next_atom_beyond_those_A": 3.0, "Voronoi_volume_A3": 14.4, "Bader_charge_e": 0.04}, "top_over_the_lowest_form_eV": {"r²SCAN": 0.66}}, {"hop": 3, "between_forms": ["one that isn't listed", "one that isn't listed"], "atoms_that_move_A": [["Cu", 2.14], ["Cu", 1.71]], "Cu_at_the_top": {"height_A": -1.22, "neighbours_A": {"Cu": [2.33, 2.43, 2.47, 2.48, 2.6, 2.83, 2.95], "Ti": [2.62], "N": [2.63]}, "next_atom_beyond_those_A": 3.18, "Voronoi_volume_A3": 14.4, "Bader_charge_e": -0.06}, "top_over_the_lowest_form_eV": {"r²SCAN": 0.68}}, {"hop": 4, "between_forms": ["D", "E"], "atoms_that_move_A": [["Cu", 2.6], ["Zn", 2.36], ["Cu", 1.4]], "Zn_at_the_top": {"height_A": -1.82, "neighbours_A": {"Cu": [2.33, 2.45, 2.46, 2.49, 2.5, 2.52, 2.53, 2.71, 2.74, 3.08], "Ti": [2.96]}, "next_atom_beyond_those_A": 3.52, "Voronoi_volume_A3": 13.0, "Bader_charge_e": 0.08}, "top_over_its_two_ends_eV": {"r²SCAN": [0.56, 0.49]}, "top_over_the_lowest_form_eV": {"r²SCAN": 0.71}}], "lowest_route_along_[110]": {"hops_in_a_repeat": 51, "repeat_A": {"[110]": 7.59, "[-110]": 5.06}, "highest_hop": 4, "migration_barrier_eV": {"r²SCAN": 0.71, "PBEsol": 0.77, "RPBE": 0.55}}, "lowest_route_along_[-110]": {"hops_in_a_repeat": 51, "repeat_A": {"[110]": 7.59, "[-110]": 5.06}, "highest_hop": 4, "migration_barrier_eV": {"r²SCAN": 0.71, "PBEsol": 0.77, "RPBE": 0.55}}}, {"defect": "Zn as an interstitial, or on a site beside an interstitial Cu atom", "searched": {"PET-MAD": {"starts": 246, "forms": 84, "paths": 813}, "r²SCAN": {"forms": 18, "paths": 12, "further_tops_looked_at": 19}}, "forms": [{"form": "A", "Zn": {"height_A": -2.74, "neighbours_A": {"Cu": [2.51, 2.53, 2.55, 2.6, 2.61, 2.65, 2.66, 2.71, 2.81, 2.86, 2.96, 2.98, 3.01]}, "next_atom_beyond_those_A": 3.24, "Voronoi_volume_A3": 13.6, "from_the_nearest_Cu_site_A": 0.15, "Bader_charge_e": 0.34}, "Cu_atom_farthest_off_a_site": {"height_A": -1.45, "neighbours_A": {"Cu": [2.3, 2.3, 2.33, 2.33, 2.57, 2.58, 2.61, 2.63], "Ti": [2.59]}, "next_atom_beyond_those_A": 3.23, "Voronoi_volume_A3": 12.1, "from_the_nearest_Cu_site_A": 1.28}, "Zn_to_that_A": 3.24, "host_atoms_well_off_their_sites": 3, "over_the_lowest_form_eV": {"r²SCAN": 0.0}}, {"form": "B", "Zn": {"height_A": -1.29, "neighbours_A": {"Cu": [2.45, 2.47, 2.51, 2.58, 2.61, 2.61, 2.71, 2.71, 2.75], "N": [2.57], "Ti": [2.97]}, "next_atom_beyond_those_A": 3.08, "Voronoi_volume_A3": 13.3, "from_the_nearest_Cu_site_A": 0.6, "Bader_charge_e": 0.25}, "Cu_atom_farthest_off_a_site": {"height_A": -1.47, "neighbours_A": {"Cu": [2.3, 2.31, 2.33, 2.33, 2.58, 2.6, 2.62], "Zn": [2.61], "Ti": [2.61]}, "next_atom_beyond_those_A": 3.21, "Voronoi_volume_A3": 12.3, "from_the_nearest_Cu_site_A": 1.28}, "Zn_to_that_A": 2.61, "host_atoms_well_off_their_sites": 3, "over_the_lowest_form_eV": {"r²SCAN": 0.05}}, {"form": "C", "Zn": {"height_A": -3.23, "neighbours_A": {"Cu": [2.35, 2.44, 2.46, 2.47, 2.58, 2.59, 2.6, 2.62, 2.66, 2.72, 2.73]}, "next_atom_beyond_those_A": 3.29, "Voronoi_volume_A3": 12.5, "from_the_nearest_Cu_site_A": 0.13, "Bader_charge_e": 0.26}, "Cu_atom_farthest_off_a_site": {"height_A": -1.45, "neighbours_A": {"Cu": [2.3, 2.3, 2.33, 2.33, 2.57, 2.58, 2.61, 2.63], "Ti": [2.59]}, "next_atom_beyond_those_A": 3.25, "Voronoi_volume_A3": 12.1, "from_the_nearest_Cu_site_A": 1.28}, "Zn_to_that_A": 3.3, "host_atoms_well_off_their_sites": 3, "over_the_lowest_form_eV": {"r²SCAN": 0.09}}, {"form": "D", "Zn": {"height_A": -3.09, "neighbours_A": {"Cu": [2.43, 2.54, 2.56, 2.57, 2.58, 2.58, 2.59, 2.61, 2.61, 2.61, 2.64, 2.89]}, "next_atom_beyond_those_A": 3.48, "Voronoi_volume_A3": 12.4, "from_the_nearest_Cu_site_A": 0.15, "Bader_charge_e": 0.27}, "Cu_atom_farthest_off_a_site": {"height_A": -1.48, "neighbours_A": {"Cu": [2.21, 2.29, 2.37, 2.38, 2.44, 2.45, 2.51], "Ti": [2.64], "Zn": [2.89]}, "next_atom_beyond_those_A": 3.22, "Voronoi_volume_A3": 11.7, "from_the_nearest_Cu_site_A": 1.19}, "Zn_to_that_A": 2.89, "host_atoms_well_off_their_sites": 2, "over_the_lowest_form_eV": {"r²SCAN": 0.32}}, {"form": "E", "Zn": {"height_A": -2.65, "neighbours_A": {"Cu": [2.25, 2.32, 2.39, 2.4, 2.41, 2.44, 2.45, 2.64, 2.92, 2.92]}, "next_atom_beyond_those_A": 3.23, "Voronoi_volume_A3": 12.0, "from_the_nearest_Cu_site_A": 1.1, "Bader_charge_e": 0.21}, "Cu_atom_farthest_off_a_site": {"height_A": -2.8, "neighbours_A": {"Zn": [2.25], "Cu": [2.3, 2.35, 2.38, 2.39, 2.42, 2.45, 2.7, 2.73, 2.88]}, "next_atom_beyond_those_A": 3.57, "Voronoi_volume_A3": 11.4, "from_the_nearest_Cu_site_A": 1.28}, "Zn_to_that_A": 2.25, "host_atoms_well_off_their_sites": 3, "over_the_lowest_form_eV": {"r²SCAN": 0.95}}], "lowest_form_over_the_lowest_state_of_Zn_here_eV": {"r²SCAN": 0.43, "PBEsol": 0.43, "RPBE": 0.3}, "main_hops": [{"hop": 1, "between_forms": ["one that isn't listed", "one that isn't listed"], "atoms_that_move_A": [["Cu", 1.85], ["Cu", 1.82], ["Zn", 0.94], ["Cu", 0.89]], "Zn_at_the_top": {"height_A": -0.78, "neighbours_A": {"N": [2.02], "Cu": [2.32, 2.34, 2.44, 2.48, 2.56, 2.71]}, "next_atom_beyond_those_A": 2.88, "Voronoi_volume_A3": 12.1, "Bader_charge_e": 0.24}, "top_over_the_lowest_form_eV": {"r²SCAN": 0.99}}, {"hop": 2, "between_forms": ["one that isn't listed", "one that isn't listed"], "atoms_that_move_A": [["Zn", 1.75], ["Cu", 1.08]], "Zn_at_the_top": {"height_A": -2.41, "neighbours_A": {"Cu": [2.25, 2.28, 2.3, 2.35, 2.36, 2.38, 2.54, 2.56]}, "next_atom_beyond_those_A": 3.28, "Voronoi_volume_A3": 11.7, "Bader_charge_e": 0.12}, "top_over_the_lowest_form_eV": {"r²SCAN": 1.05}}, {"hop": 3, "between_forms": ["one that isn't listed", "one that isn't listed"], "atoms_that_move_A": [["Cu", 2.0], ["Cu", 1.52], ["Zn", 1.41], ["Cu", 1.2], ["Cu", 1.11]], "Zn_at_the_top": {"height_A": -2.97, "neighbours_A": {"Cu": [2.24, 2.35, 2.36, 2.38, 2.46, 2.47, 2.49, 2.61, 2.68, 2.75]}, "next_atom_beyond_those_A": 3.44, "Voronoi_volume_A3": 11.6, "Bader_charge_e": 0.18}, "top_over_the_lowest_form_eV": {"r²SCAN": 1.06}}, {"hop": 4, "between_forms": ["D", "E"], "atoms_that_move_A": [["Cu", 2.14], ["Cu", 1.61], ["Zn", 1.15], ["Cu", 0.85]], "Zn_at_the_top": {"height_A": -2.65, "neighbours_A": {"Cu": [2.28, 2.36, 2.37, 2.48, 2.54, 2.54, 2.6, 2.63, 2.76]}, "next_atom_beyond_those_A": 2.91, "Voronoi_volume_A3": 12.1, "Bader_charge_e": 0.25}, "top_over_its_two_ends_eV": {"r²SCAN": [0.75, 0.13]}, "top_over_the_lowest_form_eV": {"r²SCAN": 1.08}}], "lowest_route_along_[110]": {"highest_hop": 4, "migration_barrier_eV": {"r²SCAN": 1.08, "PBEsol": 1.08, "RPBE": 0.9}}, "lowest_route_along_[-110]": {"highest_hop": 4, "migration_barrier_eV": {"r²SCAN": 1.08, "PBEsol": 1.08, "RPBE": 0.9}}}], "result": {"in the perfect crystal": {"carried_in_r²SCAN_by": "Zn in place of Cu, with one Cu vacancy", "activation_energy_eV": {"r²SCAN": 1.91, "PBEsol": 2.01, "RPBE": 1.64}}, "along [110]": {"carried_in_r²SCAN_by": "Zn in place of Cu, with one Cu vacancy", "activation_energy_eV": {"r²SCAN": 0.98, "PBEsol": 1.0, "RPBE": 0.85}}, "along [-110]": {"carried_in_r²SCAN_by": "Zn in place of Cu, with one Cu vacancy", "activation_energy_eV": {"r²SCAN": 0.98, "PBEsol": 1.0, "RPBE": 0.85}}, "segregation_energy_eV_negative_if_bound": {"r²SCAN": -0.13, "PBEsol": -0.13, "RPBE": -0.13}, "easiest_top_over_the_lowest_state_in_the_perfect_crystal_eV": {"r²SCAN": 0.84, "PBEsol": 0.87, "RPBE": 0.72}, "easiest_direction_less_the_perfect_crystal_eV": {"r²SCAN": -0.93, "PBEsol": -1.01, "RPBE": -0.79}, "agreement": "The methods agree on the sign. In r²SCAN, PBEsol and RPBE the activation energy is lower along the interface. They span 0.22 eV, or 22% of the largest.", "with_the_segregation_energy_counted": {"about": "That difference plus the segregation energy is the change in the activation energy of the flux of Zn, while it's dilute and in equilibrium with the perfect crystal. A strongly bound one soon fills its sites, and then gains less.", "easiest_direction_less_the_perfect_crystal_eV": {"r²SCAN": -1.07, "PBEsol": -1.14, "RPBE": -0.93}, "agreement": "The methods agree on the sign. In r²SCAN, PBEsol and RPBE that flux has a lower activation energy along the interface. They span 0.21 eV, or 18% of the largest."}, "log10_rates": {"about": "The common logarithm of (kT/h) exp(−E/kT), per second, with that activation energy as E. The prefactor is assumed, and entropies and correlation are left out, so it may be off by a few powers of ten.", "at_100_C": {"easiest direction": {"r²SCAN": -0.3, "PBEsol": -0.6, "RPBE": 1.4, "spread": 2.0}, "perfect crystal": {"r²SCAN": -12.9, "PBEsol": -14.3, "RPBE": -9.3, "spread": 5.0}}, "at_400_C": {"easiest direction": {"r²SCAN": 5.8, "PBEsol": 5.7, "RPBE": 6.8, "spread": 1.1}, "perfect crystal": {"r²SCAN": -1.2, "PBEsol": -1.9, "RPBE": 0.9, "spread": 2.8}}}}, "structures": {"of": "Zn in place of Cu, with one Cu vacancy, at the interface, relaxed in r²SCAN", "cell_A": [[-7.5849, 5.0566, 0.0], [-5.0566, -7.5849, 0.0], [3.7924, -2.5283, 23.6599]], "interface_at_z_A": 11.83, "symbols": "Ti N Ti N Ti N Ti N Ti N Ti N Ti N Ti N Ti N Cu Cu Cu Cu Cu Cu Cu Cu Cu Cu Cu Cu Cu Ti N Ti N Ti N Ti N Ti N Ti N Ti N Ti N Ti N Ti N Ti N Ti N Ti N Ti N Ti N Ti N Ti N Ti N Ti N Ti N Ti N Ti N Ti N Ti N Ti N Ti N Ti N Cu Cu Cu Cu Cu Cu Cu Cu Cu Cu Cu Cu Cu Cu Cu Cu Cu Cu Cu Cu Cu Cu Cu Cu Cu Cu Cu Cu Cu Cu Cu Cu Cu Cu Cu Cu Cu Cu Cu Cu Cu Cu Cu Cu Cu Cu Cu Cu Cu Cu Cu Cu Cu Cu Cu Cu Cu Cu Cu Cu Cu Cu Cu Cu Cu Cu Cu Cu Cu Cu Cu Cu Cu Cu Cu Cu Cu Cu Cu Cu Cu Cu Cu Cu Cu Cu Cu Cu Cu Cu Zn", "lowest_form_A": [[10.54, 2.14, 19.23], [12.64, 2.53, 19.19], [7.21, -2.96, 19.23], [9.26, -2.53, 19.24], [8.89, -0.43, 19.23], [10.96, -0.0, 19.24], [13.02, 0.43, 19.23], [10.11, -6.74, 19.23], [9.68, -4.68, 19.23], [11.78, -4.2, 19.31], [11.34, -2.1, 19.23], [13.5, -1.66, 19.32], [8.01, 3.84, 19.24], [10.11, 4.21, 19.23], [4.63, -1.31, 19.24], [6.72, -0.87, 19.32], [6.32, 1.26, 19.27], [8.45, 1.66, 19.31], [6.32, 1.26, 21.86], [13.81, -1.35, 21.41], [8.88, -1.25, 21.75], [8.76, 1.35, 21.41], [8.83, 3.83, 21.75], [11.39, -6.36, 21.75], [11.34, -1.28, 21.75], [11.37, 1.24, 21.68], [6.3, -3.79, 21.67], [6.41, -1.18, 21.41], [13.93, 1.26, 21.67], [8.85, -3.77, 21.68], [11.46, -3.88, 21.41], [4.3, 0.85, 12.99], [6.32, 1.26, 12.98], [5.89, 3.39, 12.98], [8.02, 3.79, 13.01], [2.51, -1.7, 13.03], [4.63, -1.26, 13.01], [6.76, -0.87, 12.98], [8.85, -0.42, 12.92], [8.36, 1.68, 12.99], [10.54, 2.12, 12.99], [10.14, 4.22, 13.03], [7.15, -2.94, 12.96], [9.27, -2.53, 12.96], [11.38, -2.12, 12.92], [10.96, 0.0, 12.95], [13.09, 0.41, 12.94], [12.64, 2.53, 12.96], [9.7, -4.65, 13.0], [6.32, 1.26, 15.09], [8.43, 1.68, 15.04], [8.0, 3.78, 15.08], [10.12, 4.21, 15.05], [4.64, -1.26, 15.08], [6.75, -0.84, 15.04], [8.85, -0.42, 15.05], [10.95, -0.0, 15.01], [10.53, 2.1, 15.06], [12.64, 2.53, 15.01], [7.18, -2.95, 15.08], [9.28, -2.53, 15.01], [11.38, -2.11, 15.05], [5.9, 3.37, 15.04], [13.05, 0.42, 15.07], [2.53, -1.69, 15.05], [9.7, -4.63, 15.06], [4.22, 0.85, 15.04], [8.41, 1.68, 17.18], [10.53, 2.11, 17.18], [10.12, 4.21, 17.16], [7.17, -2.95, 17.19], [6.75, -0.84, 17.18], [8.85, -0.42, 17.18], [10.96, 0.0, 17.15], [13.06, 0.42, 17.18], [12.64, 2.53, 17.16], [9.7, -4.64, 17.18], [9.27, -2.53, 17.15], [11.38, -2.11, 17.18], [13.48, -1.69, 17.18], [8.0, 3.79, 17.2], [10.1, -6.74, 17.16], [4.64, -1.26, 17.2], [11.81, -4.21, 17.18], [6.32, 1.26, 17.23], [7.58, 2.55, 23.44], [15.13, -0.02, 23.44], [10.09, 0.03, 23.44], [10.09, 2.5, 23.4], [5.08, -2.51, 23.44], [12.64, -5.08, 23.44], [12.66, -0.01, 23.41], [12.64, 2.53, 23.43], [7.56, -2.52, 23.4], [7.6, 0.0, 23.44], [10.12, -5.04, 23.4], [10.13, -2.56, 23.44], [12.61, -2.53, 23.44], [5.06, 6.33, 1.57], [7.57, -3.8, 1.57], [7.58, 3.79, 1.56], [2.52, -1.27, 1.56], [2.53, 1.27, 1.58], [10.11, -1.27, 1.57], [10.11, 3.8, 1.56], [5.05, -1.26, 1.56], [5.05, 1.25, 1.56], [5.05, 3.8, 1.58], [7.58, -1.28, 1.58], [7.58, 1.27, 1.56], [10.1, 1.25, 1.58], [6.31, 5.05, 3.37], [1.26, -0.0, 3.38], [8.84, 2.53, 3.36], [8.84, 5.05, 3.36], [3.78, -0.01, 3.36], [3.8, 2.52, 3.36], [11.37, 2.52, 3.38], [6.31, -2.52, 3.37], [6.32, 0.0, 3.36], [6.31, 2.52, 3.36], [8.84, -2.54, 3.38], [8.83, -0.0, 3.36], [11.37, 0.0, 3.38], [2.53, -1.28, 5.16], [2.54, 1.26, 5.16], [10.09, 3.8, 5.16], [5.04, -1.25, 5.15], [5.05, 1.25, 5.17], [5.05, 3.77, 5.17], [7.57, -3.79, 5.17], [7.57, -1.25, 5.16], [7.57, 1.27, 5.17], [7.58, 3.78, 5.15], [10.1, -1.27, 5.13], [10.08, 1.26, 5.16], [12.64, 1.26, 5.18], [3.81, -0.04, 6.99], [3.79, 2.5, 6.98], [6.27, -2.49, 6.91], [6.32, 0.02, 7.0], [6.3, 2.49, 7.0], [6.35, 5.01, 6.92], [8.86, -2.49, 6.93], [8.83, 0.02, 6.97], [8.81, 2.56, 6.98], [8.84, 5.05, 7.0], [11.34, -0.05, 6.92], [11.31, 2.53, 6.93], [8.89, -5.06, 6.93], [4.98, 1.22, 8.87], [5.02, 3.76, 8.79], [7.6, -1.24, 8.78], [7.64, 1.29, 8.86], [7.52, 3.82, 8.77], [10.1, -1.26, 8.79], [10.07, 1.3, 8.74], [10.01, 3.76, 8.97], [5.11, -1.32, 8.77], [12.67, 1.2, 8.53], [7.51, -3.73, 8.53], [10.13, -3.81, 8.74], [6.27, 2.53, 10.48], [13.76, 0.19, 10.71], [8.93, -0.2, 10.85], [10.28, 2.27, 11.02], [4.34, -1.34, 11.05], [11.38, 0.15, 10.34], [12.65, 2.53, 10.42], [6.39, -2.75, 10.64], [6.37, -0.02, 10.47], [9.95, -4.76, 11.04], [8.8, -2.68, 10.34], [11.28, -2.33, 10.84], [8.31, 3.89, 11.03], [2.61, -1.25, 9.02]], "top_of_the_easiest_route_A": [[10.54, 2.14, 19.23], [12.64, 2.53, 19.19], [7.21, -2.96, 19.23], [9.26, -2.53, 19.24], [8.89, -0.43, 19.23], [10.96, -0.0, 19.24], [13.02, 0.43, 19.23], [10.11, -6.74, 19.23], [9.68, -4.68, 19.23], [11.78, -4.2, 19.31], [11.34, -2.1, 19.23], [13.5, -1.66, 19.32], [8.01, 3.84, 19.24], [10.11, 4.21, 19.23], [4.63, -1.31, 19.24], [6.72, -0.87, 19.32], [6.32, 1.26, 19.27], [8.45, 1.66, 19.31], [6.32, 1.26, 21.86], [13.81, -1.35, 21.41], [8.88, -1.25, 21.75], [8.76, 1.35, 21.41], [8.83, 3.83, 21.75], [11.39, -6.36, 21.75], [11.34, -1.28, 21.75], [11.37, 1.24, 21.68], [6.3, -3.79, 21.67], [6.41, -1.18, 21.41], [13.93, 1.26, 21.67], [8.85, -3.77, 21.68], [11.46, -3.88, 21.41], [4.26, 0.77, 13.02], [6.37, 1.2, 12.98], [5.98, 3.32, 12.97], [8.05, 3.74, 12.98], [2.57, -1.68, 12.98], [4.69, -1.32, 13.02], [6.86, -0.89, 13.01], [8.9, -0.45, 12.9], [8.46, 1.66, 13.0], [10.6, 2.06, 12.96], [10.07, 4.14, 12.99], [7.21, -2.99, 13.02], [9.33, -2.62, 12.97], [11.42, -2.16, 12.96], [10.98, -0.06, 12.98], [13.11, 0.37, 12.99], [12.7, 2.49, 13.01], [9.74, -4.69, 13.01], [6.36, 1.23, 15.08], [8.46, 1.65, 15.05], [8.02, 3.76, 15.09], [10.14, 4.18, 15.03], [4.68, -1.31, 15.07], [6.78, -0.88, 15.05], [8.89, -0.46, 15.07], [10.99, -0.04, 15.01], [10.56, 2.08, 15.06], [12.67, 2.49, 15.03], [7.19, -2.98, 15.07], [9.31, -2.56, 15.02], [11.42, -2.14, 15.06], [5.93, 3.34, 15.04], [13.09, 0.38, 15.06], [2.56, -1.72, 15.03], [9.73, -4.67, 15.1], [4.25, 0.81, 15.06], [8.44, 1.67, 17.18], [10.55, 2.09, 17.18], [10.12, 4.19, 17.16], [7.18, -2.96, 17.18], [6.76, -0.85, 17.18], [8.86, -0.44, 17.19], [10.96, -0.02, 17.15], [13.07, 0.4, 17.18], [12.66, 2.51, 17.16], [9.71, -4.65, 17.2], [9.29, -2.55, 17.16], [11.4, -2.12, 17.18], [13.5, -1.7, 17.19], [8.02, 3.78, 17.2], [10.12, -6.76, 17.16], [4.65, -1.28, 17.2], [11.82, -4.23, 17.18], [6.34, 1.25, 17.22], [7.55, 2.59, 23.44], [15.11, 0.0, 23.44], [10.06, 0.06, 23.43], [10.07, 2.53, 23.4], [5.07, -2.48, 23.44], [12.61, -5.05, 23.44], [12.64, 0.01, 23.4], [12.61, 2.56, 23.43], [7.53, -2.49, 23.4], [7.58, 0.02, 23.44], [10.1, -5.01, 23.4], [10.1, -2.53, 23.45], [12.59, -2.51, 23.44], [5.02, 6.38, 1.56], [7.52, -3.75, 1.56], [7.53, 3.85, 1.56], [2.47, -1.22, 1.56], [2.48, 1.32, 1.58], [10.06, -1.21, 1.57], [10.06, 3.85, 1.56], [4.99, -1.2, 1.55], [5.0, 1.31, 1.56], [5.0, 3.86, 1.56], [7.53, -1.22, 1.58], [7.53, 1.34, 1.56], [10.05, 1.31, 1.57], [6.24, 5.13, 3.37], [1.18, 0.08, 3.36], [8.76, 2.63, 3.36], [8.76, 5.14, 3.37], [3.71, 0.08, 3.37], [3.72, 2.61, 3.36], [11.3, 2.6, 3.34], [6.23, -2.45, 3.34], [6.23, 0.09, 3.34], [6.23, 2.62, 3.35], [8.77, -2.46, 3.37], [8.76, 0.08, 3.36], [11.31, 0.08, 3.35], [2.4, -1.16, 5.16], [2.44, 1.38, 5.15], [10.03, 3.91, 5.14], [4.97, -1.14, 5.14], [4.95, 1.39, 5.18], [4.96, 3.9, 5.19], [7.45, -3.71, 5.13], [7.44, -1.17, 5.12], [7.44, 1.38, 5.11], [7.46, 3.89, 5.19], [10.03, -1.15, 5.14], [10.03, 1.38, 5.11], [12.53, 1.36, 5.17], [3.68, 0.16, 6.93], [3.71, 2.77, 7.04], [6.19, -2.38, 7.03], [6.18, 0.08, 7.01], [6.22, 2.6, 7.01], [6.11, 5.14, 7.02], [8.69, -2.42, 6.82], [8.65, 0.16, 6.8], [8.8, 2.59, 6.86], [8.77, 5.22, 6.85], [11.19, 0.18, 7.0], [11.24, 2.71, 7.01], [8.69, -4.93, 6.92], [4.93, 1.42, 8.83], [4.03, 4.41, 9.36], [7.07, -1.14, 9.46], [7.47, 1.25, 8.77], [7.75, 3.9, 8.47], [2.26, -1.11, 8.67], [9.46, -1.04, 8.59], [9.94, 1.4, 8.8], [10.18, 4.03, 9.3], [4.74, -1.15, 8.73], [12.42, 1.54, 8.83], [7.54, -3.53, 8.72], [10.02, -3.62, 8.6], [13.09, 0.42, 11.02], [8.88, 0.07, 10.8], [8.51, 2.61, 10.47], [5.1, -1.43, 11.09], [3.51, 0.22, 10.42], [10.93, 2.03, 10.95], [6.92, -3.13, 11.07], [6.27, 0.96, 10.97], [8.66, -4.85, 10.48], [9.13, -2.42, 10.4], [11.54, -2.44, 11.0], [8.04, 5.13, 10.47], [6.11, 3.28, 10.01]]}, "run_times": ["search for forms and paths on the learned potential PET-MAD, 26 runs (107 to 178 atoms): 2 to 2,328 s each on 8 vCPUs (AMD EPYC, Intel Xeon).", "search for forms and paths on the learned potential PET-MAD, 2 runs (176 to 178 atoms): 3,867 to 6,859 s each on 16 vCPUs (Intel Xeon).", "force constants on the learned potential PET-MAD, from which DFT's optimiser starts, 38 runs (176 to 178 atoms): 51 to 404 s each on 8 vCPUs (AMD EPYC, Intel Xeon).", "r²SCAN relaxations of forms, paths and saddles in the DFT code, 46 runs (176 to 178 atoms): 11 to 278 s each on one H100.", "r²SCAN single point, with a search for lower electronic states, in the DFT code, 27 runs (107 to 178 atoms): 36 to 112 s each on one H100.", "PBEsol stresses of the perfect crystal, for its lattice, in the DFT code (1 atoms): 4 s on 16 vCPUs (AMD EPYC).", "PBEsol single point, with a search for lower electronic states, in the DFT code, 15 runs (107 to 178 atoms): 22 to 50 s each on one H100.", "RPBE stresses of the perfect crystal, for its lattice, in the DFT code (1 atoms): 5 s on 16 vCPUs (AMD EPYC).", "RPBE single point, with a search for lower electronic states, in the DFT code, 15 runs (107 to 178 atoms): 24 to 56 s each on one H100.", "r²SCAN single point, with a search for lower electronic states, in the DFT code (177 atoms): 82 s on one H200.", "PBEsol single point, with a search for lower electronic states, in the DFT code (177 atoms): 43 s on one H200.", "RPBE single point, with a search for lower electronic states, in the DFT code (177 atoms): 40 s on one H200.", "r²SCAN relaxations of forms, paths and saddles in the DFT code, 11 runs (107 to 108 atoms): 97 to 584 s each on 8 vCPUs (AMD EPYC, AMD EPYC 9755).", "r²SCAN single point, with a search for lower electronic states, in the DFT code (108 atoms): 789 s on 16 vCPUs (AMD EPYC 9755)."]}